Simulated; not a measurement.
{"formula": "LaMgCuP2", "space_group": "P3m1", "property": "surface energy and band edges", "of": {"face": "(1 0 -1 1)", "terminations": ["Mg, with P at 0.67 Å beneath it as cut", "Cu, with P at 0.74 Å beneath it as cut"]}, "method": {"name": "r²SCAN on a slab", "program": "dft"}, "notes": ["The slab's two sides differ, so its energy and stress are their means, and any pair of numbers is in the order of the terminations.", "The slab is bare and stoichiometric. A learned potential (PET-OMat) chose its cut."], "caution": "Some of these results are doubtful; see the notes after them.", "structure": {"cell": {"a": 4.147, "c": 6.924}, "sites": [["La", "1a", 0, 0, 0], ["Mg", "1b", "1/3", "2/3", 0.4027], ["Cu", "1c", "2/3", "1/3", 0.6588], ["P", "1b", "1/3", "2/3", 0.7597], ["P", "1c", "2/3", "1/3", 0.2787]], "relaxed_in": "r²SCAN", "starting_structure": "a guess, made by putting other elements into another crystal's structure, and relaxing or resizing it with learned potentials", "slab": {"atoms": 35, "thickness_A": 22.3, "surface_cell": {"a": 4.15, "b": 8.07, "gamma": 75.1}}}, "values": {"mean_surface_energy_J_per_m2": null, "ionisation_energy_eV": null, "electron_affinity_eV": null}, "ground_state": {"method": "r²SCAN", "program": "dft", "energy_above_hull_meV_per_atom": 0, "magnetic_order": "none"}, "notes_on_the_results": {"notes": ["As cut, the slab seems to have an electric field inside, from a polar cut or from charge that passes between its sides, and it wasn't relaxed. Another termination of this face needn't have one. Such a field tilts a slab's levels, and makes its energy depend on its thickness. So its figures are unreliable, and none is given as a value.", "The cut breaks 6.2 La–P (2.92 to 3.08 Å), 3.1 Cu–P (2.49 Å) and 3.1 Mg–P (2.54 Å) bonds per nm², besides 6.2 La–Cu (3.36 Å) and 3.1 Mg–Cu (2.98 Å) contacts, for the two new faces together.", "The remaining notes are on the crystal's structure and ground state.", "At its size, the gap in r²SCAN is typically 20 to 40% too narrow, by our tests, and can be under half the real one."], "on_the_method": {"known_error": "None applies, since it gives no value."}}, "run_times": {"this_property": ["The learned potential PET-OMat, first guess at the structure, which DFT may not use (5 atoms): 8 s on 4 vCPUs (Intel Xeon).", "The learned potential PET-OMat, screening and relaxations of candidate slabs, 6 runs (at most 128 atoms): from 27 s (1 face) to 1.9 min (12 faces) on 16 vCPUs (AMD EPYC), summing to 5.6 min.", "r²SCAN single point, 12 runs: from 12 s (30 atoms, 20 k-points, cell with vacuum) to 7.5 min (90 atoms, 28 k-points, cell with vacuum) on 16 vCPUs, summing to 19 min.", "r²SCAN single point, 12 runs: from 7 s (5 atoms, 245 k-points) to 2.7 min (5 atoms, 2,128 k-points) on 4 vCPUs (Intel Xeon), summing to 8.4 min.", "r²SCAN relaxation in a fixed cell, 2 runs (16 k-points, cell with vacuum, 5 steps): 36 s (30 atoms) and 54 s (45 atoms) on 16 vCPUs (Intel Xeon).", "r²SCAN single point with band energies (45 atoms, 20 k-points, bands at 20 k-points, cell with vacuum): 87 s on 16 vCPUs (Intel Xeon).", "r²SCAN single point with band energies, 2 runs (5 atoms, bands at 1 k-point): 6 s (196 k-points) and 6 s (240 k-points) on 4 vCPUs (Intel Xeon).", "HSE06 single point with band energies (5 atoms, 196 k-points, bands at 1 k-point): 14 s on 16 vCPUs (AMD EPYC).", "HSE06 single point (30 atoms, 9 k-points, cell with vacuum): 67 s on 16 vCPUs (Intel Xeon).", "Together these used 8.3 vCPU-hours.", "These runs were for 7 cuts of its faces together."]}}